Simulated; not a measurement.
{"series": "Ordered monolayers: R = 11-hydroxyundecyl; bare Ag(111); 3.97 molecules per nm²", "what_changes": "the head", "about": "These values are gathered from the members' own records, and the series may have further members that aren't given here. A pair of members is compared in the methods that have both. The methods disagree on it if two put it in opposite orders, each by more than any stated margin, and it's otherwise too close to tell if one is within that margin. Signs are counted likewise. A percentage is null where the mean size is within the margin. Agreement between methods doesn't show that they're right.", "quantities": [{"quantity": "the energy of the equation, per molecule, in eV", "methods_and_checks": ["Plane-wave PAW DFT in VASP 6.6.1, at 0 K with no vibrations. rev-vdW-DF2 relaxed the structures, and r²SCAN+rVV10, optB88-vdW and BEEF-vdW are single points on those. These calculations missed our marks against measured monolayers, as their changes of work function are off by 69 to 87%, mostly too negative, and their energies are unchecked. A second, harder search of 55 random layers found a packing over 0.1 eV lower for 3 of them, by up to 0.3 eV (16%). It moved their changes of work function, which depend strongly on the packing, by about 0.14 eV (12%) on average, and by up to 1.6 eV."], "members": [{"member": "R–COOH → RCOO* + ½ H₂", "rev-vdW-DF2": -1.19, "r²SCAN+rVV10": -1.45, "optB88-vdW": -1.71, "BEEF-vdW": -0.64}, {"member": "R–PO(OH)₂ → RPO₃H* + ½ H₂", "rev-vdW-DF2": -2.03, "r²SCAN+rVV10": -2.34, "optB88-vdW": -2.57, "BEEF-vdW": -1.48}, {"member": "R–SH → RS* + ½ H₂", "rev-vdW-DF2": -1.63, "r²SCAN+rVV10": -1.84, "optB88-vdW": -2.03, "BEEF-vdW": -0.99}], "agreement": {"margin": 0.1, "all methods": {"on_each_member's_sign": {"agree": 3, "disagree": 0}, "on_each_pair's_order": {"agree": 3, "disagree": 0}}, "r²SCAN+rVV10 against rev-vdW-DF2": {"on_each_member's_sign": {"agree": 3, "disagree": 0}, "on_each_pair's_order": {"agree": 3, "disagree": 0}, "mean_difference": -0.26, "mean_absolute_difference_as_percent_of_the_mean_size": 16.1, "mean_absolute_difference_in_changes_between_members_as_percent_of_their_mean_size": 11.9}, "optB88-vdW against rev-vdW-DF2": {"on_each_member's_sign": {"agree": 3, "disagree": 0}, "on_each_pair's_order": {"agree": 3, "disagree": 0}, "mean_difference": -0.487, "mean_absolute_difference_as_percent_of_the_mean_size": 30.1, "mean_absolute_difference_in_changes_between_members_as_percent_of_their_mean_size": 16.7}, "BEEF-vdW against rev-vdW-DF2": {"on_each_member's_sign": {"agree": 3, "disagree": 0}, "on_each_pair's_order": {"agree": 3, "disagree": 0}, "mean_difference": 0.58, "mean_absolute_difference_as_percent_of_the_mean_size": 35.9, "mean_absolute_difference_in_changes_between_members_as_percent_of_their_mean_size": 10.7}}}, {"quantity": "the change of work function, in eV", "methods_and_checks": ["Plane-wave PAW DFT in VASP 6.6.1, at 0 K with no vibrations. rev-vdW-DF2 relaxed the structures, and r²SCAN+rVV10, optB88-vdW and BEEF-vdW are single points on those. These calculations missed our marks against measured monolayers, as their changes of work function are off by 69 to 87%, mostly too negative, and their energies are unchecked. A second, harder search of 55 random layers found a packing over 0.1 eV lower for 3 of them, by up to 0.3 eV (16%). It moved their changes of work function, which depend strongly on the packing, by about 0.14 eV (12%) on average, and by up to 1.6 eV."], "members": [{"member": "R–COOH → RCOO* + ½ H₂", "rev-vdW-DF2": -0.51, "r²SCAN+rVV10": -0.45, "optB88-vdW": -0.47, "BEEF-vdW": -0.3}, {"member": "R–PO(OH)₂ → RPO₃H* + ½ H₂", "rev-vdW-DF2": 0.14, "r²SCAN+rVV10": 0.19, "optB88-vdW": 0.17, "BEEF-vdW": 0.33}, {"member": "R–SH → RS* + ½ H₂", "rev-vdW-DF2": -0.38, "r²SCAN+rVV10": -0.3, "optB88-vdW": -0.34, "BEEF-vdW": -0.16}], "agreement": {"margin": 0.3, "all methods": {"on_each_member's_sign": {"agree": 0, "disagree": 0, "too_close_to_tell": 3}, "on_each_pair's_order": {"agree": 2, "disagree": 0, "too_close_to_tell": 1}}, "r²SCAN+rVV10 against rev-vdW-DF2": {"on_each_member's_sign": {"agree": 1, "disagree": 0, "too_close_to_tell": 2}, "on_each_pair's_order": {"agree": 2, "disagree": 0, "too_close_to_tell": 1}, "mean_difference": 0.0633, "mean_absolute_difference_as_percent_of_the_mean_size": 18.4, "mean_absolute_difference_in_changes_between_members_as_percent_of_their_mean_size": 4.6}, "optB88-vdW against rev-vdW-DF2": {"on_each_member's_sign": {"agree": 2, "disagree": 0, "too_close_to_tell": 1}, "on_each_pair's_order": {"agree": 2, "disagree": 0, "too_close_to_tell": 1}, "mean_difference": 0.0367, "mean_absolute_difference_as_percent_of_the_mean_size": 10.7, "mean_absolute_difference_in_changes_between_members_as_percent_of_their_mean_size": 1.5}, "BEEF-vdW against rev-vdW-DF2": {"on_each_member's_sign": {"agree": 0, "disagree": 0, "too_close_to_tell": 3}, "on_each_pair's_order": {"agree": 2, "disagree": 0, "too_close_to_tell": 1}, "mean_difference": 0.207, "mean_absolute_difference_as_percent_of_the_mean_size": 60.2, "mean_absolute_difference_in_changes_between_members_as_percent_of_their_mean_size": 4.6}}}]}